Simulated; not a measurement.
{"material": "Pm-3n Nb₃Ge(111) on R3m InSe(0001)", "family": "metals on semiconductors and insulators", "design": {"substrate": "InSe R3m", "film": "Nb3Ge", "fit": 1}, "method": "One abrupt interface between two stoichiometric slabs in vacuum, at 0 K, with the film strained to the substrate. Indices are on the axes of each space group's standard setting. Each crystal was relaxed beforehand in r²SCAN+rVV10 in VASP. The learned potential PET-MAD ranked its faces and endings, and with D3 chose the arrangement, and but for magnetic metals and some other magnets set the film's thinning and inner displacements and each slab's far face, which DFT holds as they are. r²SCAN+rVV10 in our DFT code (PAW, 480 eV, dipole correction) relaxed up to 6 Å on each side of the interface, and the same atoms of each slab alone, for up to three pairs of endings. The values are those of the pair with the highest work of separation less the cost of its two cuts, which is the potential's less what the bare slabs gain in DFT. Band edges are those of the unstrained bulk crystals in HSE06, plus any spin–orbit shift from r²SCAN in VASP, lined up by the atoms' potentials in each slab's middle, and followed to the interface along any field there.", "check_against_measurements": {"summary": "The barriers were compared with published measurements on 249 pairs, whatever face was measured and with a pair's two barriers related by its measured gap, and were 0.45 eV off for electrons and 0.53 for holes (root mean square), with the largest misses on wide gaps. Their differences between two substrates under one metal beat predicting none, though for electrons only narrowly without the gaps of over 5 eV, but those between two metals on one substrate didn't: they were 0.44 eV off against 0.38, though 70% of those measured at 0.2 eV or more had the right sign. The works were compared with those of 62 pairs, mostly from liquid drops on ceramics or glass and then raised by 28% (the median by which the solid metals' calculated surface energies exceed their liquids' measured surface tensions), and were 0.76 J/m² too high on average, most of all on nitrides, SiC and diamond, and their differences were worse than predicting none (1.04 against 0.54 J/m²). The dipole is unchecked. Where two metals' barriers were calculated to differ by 0.65 eV or more, the measured difference was typically a third of that, so a ranking of metals is the calculation's, and may not hold in real contacts. The 25 electron barriers that were calculated at 0.6 eV or less, with 1.5 eV or more for holes, were 0.5 eV too low on average. About a fifth of the library was added after this comparison: most of its magnets, ordered alloys and semimetals, every crystal of over 24 atoms, and those with Pr, Nd or a noble gas. Eleven electron barriers with those metals, seven of them Cr's, were then 0.77 eV off, or 0.43 without Cr on BN, which was 2.2 eV too low. Three more were stopped unfinished.", "properties": {"electron barrier": {"bar": "missed, with an error in a change of substrate of 0.63 eV, against a bar of 0.40 and 1.31 for predicting no change", "least_change_taken_as_resolved": "0.65 eV"}, "hole barrier": {"bar": "missed, with an error in a change of substrate of 0.80 eV, against a bar of 0.40 and 1.71 for predicting no change", "least_change_taken_as_resolved": "0.8 eV"}}, "failed": {"a barrier's change between two metals on one substrate": "an error of 0.44 eV, against a bar of 0.40 and 0.38 for predicting no change", "work of separation": "an error in a change of 1.04 J/m², against a bar of 0.45 and 0.54 for predicting no change"}}, "known_limit": "Against measurements of liquid metals on crystals with a gap, this method's works of separation did worse than predicting no change. They are those of ideal, clean faces, and can be many times the measured ones, above all on diamond, SiC and nitrides. Our DFT code often warns that a k-mesh, which is shifted off Γ, lacks the crystal's symmetry. For 107 bulk crystals with that warning, the HSE06 gaps were within 0.1 eV of VASP's. Its effect on the slabs is untested.", "warnings": ["Nothing tests how far the two crystals would react in time, or whether this interface could be grown. Other faces, endings or oxygen contents can give very different values."], "caution": "Some of these results are doubtful; see the notes after them.", "substrate": {"formula": "InSe", "space_group": "R3m", "lattice_lengths_A": [4.022, 4.022, 25.297], "face": "(0001)", "cells_in_the_ending": 1, "outer_planes_before_relaxing": "Se, In at 1.3 Å", "on_the_relaxed_bare_face": "each element's outermost atom lies at a depth of 0.0 Å for Se and 1.3 Å for In", "hse06_gap_eV": 1.12, "r2scan_rvv10_gap_without_spin_orbit_coupling_eV": 0.8, "spin_orbit_coupling_included": true, "bare_ionisation_energy_eV": 5.68, "bare_electron_affinity_eV": 4.55}, "film": {"formula": "Nb3Ge", "space_group": "Pm-3n", "lattice_lengths_A": [5.134, 5.134, 5.134], "face": "(111)", "cells_in_the_ending": 1, "outer_planes_before_relaxing": "Nb₃, Ge at 0.7 Å, Nb₃ at 1.5 Å, Ge at 2.2 Å", "on_the_relaxed_bare_face": "each element's outermost atom lies at a depth of 0.0 Å for Nb and 0.8 Å for Ge", "note": "The lattice lengths are the unstrained crystal's, and the bare levels the strained film's.", "bare_work_function_eV": 3.65}, "fit": "1 cell of Nb₃Ge(111) on 3 of InSe(0001), with [1-10] along [10-10], in 42.0 Å² and 68 atoms; the film is strained by −4.0% and −4.0% in the plane and +3.7% along its normal", "values": {"electron_barrier_eV": 0.77, "hole_barrier_eV": 0.36, "work_of_separation_J_per_m2": 1.99, "shortest_distance_across_A": 2.6, "interface_dipole_eV": -1.68}, "standard_errors": {}, "definitions": {"electron_barrier_eV": "The substrate's conduction edge less the Fermi level.", "hole_barrier_eV": "The Fermi level less the substrate's valence edge.", "work_of_separation_J_per_m2": "The energy to part the interface into two relaxed slabs, with the film still strained.", "shortest_distance_across_A": "The shortest distance between an atom of the substrate and one of the film.", "interface_dipole_eV": "How far joining raises the film's levels against the substrate's, from where a common vacuum level puts them."}, "search": ["the learned potential PET-MAD, with D3's dispersion, relaxed 32 placings of 2 pairs of endings, and has a work of separation of 2.04 J/m² for this one", "InSe ends, before relaxing and in one cell of its face, in Se, In at 1.3 Å", "Nb₃Ge ends, before relaxing and in one cell of its face, in Nb₃, Ge at 0.7 Å, Nb₃ at 1.5 Å, Ge at 2.2 Å"], "other_endings": ["in the same DFT with Nb₃Ge ending in Ge, Nb₃ at 0.7 Å, Ge at 1.5 Å, Nb₃ at 2.2 Å, which ranks 0.93 J/m² behind: electron barrier −0.30 eV, hole barrier 1.43 eV, dipole −0.37 eV and work of separation 1.07 J/m², with a bare work function of 3.88 eV for Nb₃Ge and Nb–Se nearest across (its joined cell's furthest atom, of Ge, moved 0.31 Å; less sure, for charge in r²SCAN's own bands and a negative barrier)"], "bonding": "shortest distance across 2.60 Å (Nb–Se, the film's atom first); contacts within 1.17 times their covalent radii and 0.7 Å of both atoms' shortest: Nb–Se 23.8 per nm² at 2.60–2.90 Å, Nb–In 7.1 per nm² at 3.06–3.34 Å", "structure": {"cell_A": [[0.0, 6.966, 0.0], [-6.033, -3.483, 0.0], [0.0, 0.0, 50.4]], "symbols": "Se In In Se Se In In Se Se In In Se Se In In Se Se In In Se Se In In Se Se In In Se Se In In Se Se In In Se Ge Nb Nb Nb Ge Nb Nb Nb Ge Nb Nb Nb Ge Nb Nb Nb Ge Nb Nb Nb Ge Nb Nb Nb Ge Nb Nb Nb Ge Nb Nb Nb", "substrate_atoms": 36, "positions_from_the_learned_potential_A": [[-2.01, 3.49, 7.5], [-4.02, 2.33, 8.77], [-4.02, 2.32, 11.57], [-0.0, 0.0, 12.84], [-4.02, 2.32, 15.94], [-2.01, 1.16, 17.21], [-2.01, 1.16, 20.0], [-4.02, 2.32, 21.27], [-2.01, 1.16, 24.37], [-4.04, 0.0, 25.62], [-0.43, 0.21, 28.32], [-1.09, 1.44, 31.26], [-4.02, 0.01, 7.5], [-6.03, -1.15, 8.77], [-0.0, 2.32, 11.57], [-2.01, 3.48, 12.84], [-0.0, 2.32, 15.94], [-4.02, -2.32, 17.21], [-4.02, -2.32, 20.0], [0.0, 2.32, 21.27], [-4.02, -2.32, 24.37], [-6.02, 3.48, 25.59], [-2.2, 3.14, 28.71], [-4.35, -2.1, 29.56], [-6.03, -3.48, 7.5], [-2.01, -1.15, 8.77], [-2.01, -1.16, 11.57], [-4.02, 0.0, 12.84], [-2.01, -1.16, 15.94], [-6.03, 1.16, 17.21], [0.0, 4.64, 20.0], [-2.01, -1.16, 21.27], [-0.0, 4.64, 24.37], [-2.02, 3.49, 25.74], [-3.26, 0.04, 28.31], [-5.37, 1.41, 29.62], [-5.13, 1.46, 42.9], [-2.57, 0.45, 42.33], [-5.54, -2.77, 42.33], [-1.27, 3.22, 42.32], [-3.13, 4.94, 41.38], [-3.59, 2.28, 40.83], [-0.59, 5.87, 40.84], [-5.2, -0.29, 40.83], [-1.12, 1.46, 40.04], [-4.64, 4.06, 39.28], [-1.6, 4.08, 39.29], [-3.14, -0.27, 39.28], [-5.14, 1.46, 38.53], [-5.66, -1.15, 37.75], [-2.62, 2.32, 37.75], [-1.11, -0.27, 37.75], [-3.13, 4.94, 37.01], [-0.61, 4.07, 36.24], [-3.64, 0.61, 36.23], [-5.14, 3.19, 36.24], [-1.12, 1.46, 35.45], [-1.61, 5.84, 34.73], [-4.64, -1.14, 34.73], [-3.12, 3.19, 34.72], [-5.14, 1.46, 33.92], [-2.69, 0.67, 33.13], [-5.63, -2.97, 33.21], [-1.03, 3.23, 33.17], [-3.11, 4.95, 32.71], [-3.67, 2.66, 31.4], [-0.75, 5.64, 31.71], [-4.87, -0.31, 31.59]], "relaxed_positions_A": [[-2.01, 3.49, 7.5], [-4.02, 2.33, 8.77], [-4.02, 2.32, 11.57], [0.0, 0.0, 12.84], [-4.02, 2.32, 15.94], [-2.01, 1.16, 17.21], [-2.01, 1.16, 20.0], [-4.02, 2.32, 21.27], [-2.01, 1.16, 24.37], [-3.99, 0.01, 25.81], [-0.47, -0.12, 28.35], [-1.1, 1.58, 31.09], [-4.02, 0.01, 7.5], [-6.03, -1.15, 8.77], [0.0, 2.32, 11.57], [-2.01, 3.48, 12.84], [0.0, 2.32, 15.94], [-4.02, -2.32, 17.21], [-4.02, -2.32, 20.0], [0.0, 2.32, 21.27], [-4.02, -2.32, 24.37], [-6.03, 3.48, 25.59], [-2.37, 3.06, 28.32], [-4.31, -2.41, 29.43], [-6.03, -3.48, 7.5], [-2.01, -1.15, 8.77], [-2.01, -1.16, 11.57], [-4.02, 0.0, 12.84], [-2.01, -1.16, 15.94], [-6.03, 1.16, 17.21], [0.0, 4.64, 20.0], [-2.01, -1.16, 21.27], [0.0, 4.64, 24.37], [-2.02, 3.48, 25.58], [-3.33, 0.32, 28.72], [-6.15, 0.79, 29.24], [-5.11, 1.54, 42.78], [-2.55, 0.53, 42.2], [-5.52, -2.7, 42.21], [-1.25, 3.3, 42.2], [-3.11, 5.02, 41.26], [-3.57, 2.36, 40.71], [-0.57, 5.95, 40.71], [-5.18, -0.21, 40.71], [-1.1, 1.54, 39.92], [-4.62, 4.14, 39.16], [-1.59, 4.16, 39.16], [-3.12, -0.19, 39.16], [-5.12, 1.54, 38.4], [-5.64, -1.07, 37.63], [-2.6, 2.4, 37.63], [-1.09, -0.19, 37.63], [-3.11, 5.02, 36.88], [-0.62, 4.15, 36.08], [-3.61, 0.65, 36.08], [-5.11, 3.3, 36.08], [-1.1, 1.54, 35.33], [-1.58, 5.94, 34.56], [-4.64, -1.07, 34.54], [-3.1, 3.23, 34.52], [-5.12, 1.55, 33.83], [-2.71, 0.73, 32.96], [-5.64, -2.91, 33.03], [-1.01, 3.34, 33.02], [-3.06, 5.03, 32.51], [-3.77, 2.68, 31.34], [-0.67, 5.7, 31.38], [-4.85, -0.31, 31.3]], "largest_force_eV_per_A": 0.045}, "notes_on_the_results": {"warnings": ["The joined cell has rearranged, moving an atom of Se in InSe by 1.7 Å, and another search could end elsewhere."]}, "run_times": ["structure search with the learned potential PET-MAD and D3 (68 atoms): 148 s on 16 vCPUs (AMD EPYC).", "r²SCAN+rVV10 potentials and edges of a bulk crystal in our DFT code (4 atoms): 8 s on 16 vCPUs (Intel Xeon).", "HSE06 band edges of a bulk crystal in our DFT code (4 atoms): 13 s on 16 vCPUs (AMD EPYC).", "r²SCAN+rVV10 relaxation of a slab in our DFT code, 5 runs (32 to 68 atoms): 32 to 377 s each on 16 vCPUs (AMD EPYC).", "r²SCAN+rVV10 single point of a slab in our DFT code, 5 runs (32 to 68 atoms): 30 to 250 s each on 16 vCPUs (AMD EPYC, Intel Xeon)."]}